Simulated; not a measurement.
{"formula": "RbCe2S6", "space_group": "Immm", "property": "orbital make-up of the electronic states", "method": {"name": "r²SCAN+rVV10, with Löwdin's projections of the states", "program": "our DFT code", "known_error": "In our tests on 61 crystals, our DFT code and VASP agreed within 0.05 eV on a centre and 1 point on a share nine times in ten, but another choice of orbitals often changes a share by 10 to 60% of itself, and typically moves a centre by 0.1 eV, or by 0.3 for an early metal's d and 0.7 for a metal's p."}, "notes": ["Our DFT code projects the states on free atoms' orbitals, made orthogonal by Löwdin's method, and our own script averages over energy, so counts and shares are approximate.", "A shell's centre is the mean energy of the middle 80% of its filled states, over all its element's atoms, and its marks are the means around their 10% and 90% points. Its count includes its share of the bonds, so a formally empty shell has one too.", "Energies are from the Fermi level, and states are counted down to −12 eV, or −17 for Rb 4p, Ce 5d and S 3p. A shell may have gaps between its marks, so its centre is a mean and needn't be a level. Weight in a distant band can pull a mark far out, and the centre too.", "Densities of states are of both spins, and are converged to about 5%, except beside narrow peaks and in dips. Those at the Fermi level are averaged over about 0.1 eV, so beside a steep edge they take in its tail.", "The empty d shell of Rb isn't projected on, though those of Ca, Sr and Ba are. So the other atoms' figures take in part of that weight, and can read up to about a fifth higher than they would beside one of those three.", "The rest of the states lies in shells that aren't named, such as most elements' outer s, or in no orbital, as between the atoms. Most metals' empty p shells aren't projected on, so their neighbours' counts and shares take in part of that weight.", "The d shell of Ce is wide enough to take in part of the neighbours' states, so its weight in the filled states and at the Fermi level can be too high.", "These states are calculated without spin–orbit coupling, which would split Ce 4f and Rb 4p.", "The remaining notes are on the crystal's structure and ground state.", "r²SCAN leaves the 4f electron of trivalent Ce at the Fermi level, which can make an insulator a metal. A partly filled 4f shell has several states in r²SCAN, and a calculation can end in one that is up to 0.1 eV per atom above the lowest.", "r²SCAN+rVV10 can give a metal moments that are too large, or that the real one lacks, and can choose the wrong order."], "caution": "The crystal's structure or ground state is in some doubt; see the notes after the results.", "structure": {"cell": {"a": 4.086, "b": 5.452, "c": 20.947}, "sites": [["Rb", "2a", 0, 0, 0], ["Ce", "4j", 0.5, 0, 0.3148], ["S", "4i", 0, 0, 0.2232], ["S", "8l", 0, 0.1906, 0.3976]], "relaxed_in": "r²SCAN+rVV10", "starting_structure": "a guess, made by putting other elements into another crystal's structure, and relaxing or resizing it with learned potentials"}, "values": {"filled_shells": {"Rb 4p": {"electrons_per_atom": 6.0, "centre_eV": -11.35, "lower_mark_eV": -11.8, "upper_mark_eV": -11.0}, "Ce 5d": {"electrons_per_atom": 2.0, "centre_eV": null, "lower_mark_eV": null, "upper_mark_eV": -1.7}, "Ce 4f": {"electrons_per_atom": 1.1, "centre_eV": -1.02, "lower_mark_eV": -2.7, "upper_mark_eV": 0.0}, "S 3p": {"electrons_per_atom": 4.4, "centre_eV": -3.22, "lower_mark_eV": -5.4, "upper_mark_eV": -1.5}}, "states_at_the_fermi_level_per_eV_per_atom": 0.52, "mean_states_per_eV_per_atom_in_ranges_from_the_fermi_level": {"−1.5 to 0 eV": 0.33, "−0.3 to 0 eV": 0.37, "0 to 0.3 eV": 0.37, "0 to 1.5 eV": 1.75}, "shares_at_the_fermi_level_percent": {"Ce 4f": 96, "Ce 5d": 2, "S 3p": 2, "the rest": 1}, "states_at_the_fermi_level_per_eV_per_atom_of_its_element": {"Ce 5d": 0.04, "Ce 4f": 2.25, "S 3p": 0.013}}, "ground_state": {"method": "r²SCAN+rVV10", "program": "our DFT code", "energy_above_hull_meV_per_atom": 0, "magnetic_order": "ferromagnetic", "kind_of_order_is_decided_in_this_method": false}, "notes_on_the_results": {"notes": ["Part of Ce 5d lies far down, among the s bands, which pull its lower mark down to −12.5 eV, and can pull its centre too, which comes out at −4.29 eV, so neither is given as a value.", "Within 1.5 eV of the Fermi level the density of states, per eV and atom and averaged over about 0.1 eV, is highest (3.96) at +0.80 eV. It stays above half of that from +0.63 to +1.08 eV. Unaveraged, it is under 0.002, as in a gap or a very light band, from about −1.02 to −0.12 eV.", "The remaining notes are on the crystal's structure and ground state.", "The magnetic order is undecided, since the lowest states are too close to rank with confidence."]}, "run_times": {"this_property": ["Our DFT code, r²SCAN+rVV10 single point with density of states (9 atoms, 9×9×9 k-mesh, 16×16×16 k-mesh for the density of states, spin-polarised): 3.2 min on 16 vCPUs (Intel Xeon)."]}}